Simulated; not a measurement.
{"formula": "Ni7Ge8", "space_group": "P2/m", "property": "Bader charges", "method": {"name": "r²SCAN, with Bader's analysis of the density", "program": "our DFT code", "known_error": "In our tests on over 100 crystals, our DFT code's and VASP's mean charges of an element differed by 0.01 e in the median, and by about 0.3 e at most, in perchlorates, where our DFT code's match a calculation with all the electrons."}, "notes": ["Sites are numbered by element in the order of the structure's list, and are given only where an element's atoms differ by 0.05 e or more.", "A Bader charge is not an oxidation state: in a salt it's usually smaller, and in an alloy it also counts how the atoms share the space.", "Our own script averages the atoms' charges, and gives any maximum of the density on a bond between two like atoms of a non-metal or metalloid to those atoms.", "Electrons between the atoms, as in an electride, count as an atom's unless the density has a maximum there."], "values": {"mean_charges_e": {"Ni": -0.19, "Ge": 0.17}, "charges_of_unlike_sites_e": {"Ni1": -0.22, "Ni2": -0.14, "Ni3": -0.23, "Ni4": -0.16, "Ni5": -0.21, "Ge1": 0.12, "Ge2": 0.17, "Ge3": 0.2, "Ge4": 0.17}, "mean_basin_volumes_Å3": {"Ni": 11.6, "Ge": 15.4}}, "structure": {"cell": {"a": 4.852, "b": 3.754, "c": 11.502, "beta": 102.41}, "sites": [["Ni", "1a", 0, 0, 0], ["Ni", "1d", 0.5, 0, 0], ["Ni", "1f", 0, 0.5, 0.5], ["Ni", "2m", 0.3832, 0, 0.2131], ["Ni", "2n", 0.1358, 0.5, 0.2992], ["Ge", "2m", 0.1365, 0, 0.8108], ["Ge", "2m", 0.2518, 0, 0.4384], ["Ge", "2n", 0.2803, 0.5, 0.0756], ["Ge", "2n", 0.3519, 0.5, 0.6754]], "relaxed_in": "r²SCAN", "starting_structure": "a guess, made by putting other elements into another crystal's structure, and relaxing or resizing it with learned potentials"}, "ground_state": {"method": "r²SCAN", "program": "our DFT code", "energy_above_hull_meV_per_atom": 40, "magnetic_order": "none"}, "run_times": {"this_property": ["Our DFT code, r²SCAN single point with Bader charges (15 atoms, 432 k-points): 41 s on 16 vCPUs (AMD EPYC)."]}}